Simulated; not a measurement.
{"property": "how strain changes a point defect's energies", "host": "polar Hf0.5Zr0.5O2 with its cations ordered", "formula": "HfZrO4", "defect": "Sc on a site of Hf paired with an interstitial H", "symbol": "Sc_Hf–H_i", "method": "Plane-wave PAW DFT, in a supercell of 144 sites with one k-point away from Γ, Gaussian smearing of 0.01 eV and no symmetry, at 0 K and without vibrations, dispersion or spin–orbit coupling. Each charge starts from its own lowest site, structure and spin, which a search of many sites, rebonded shapes and random moves had found in r²SCAN and HSE06, without strain and with an older build. HSE06 relaxed the atoms to 0.005 eV/Å without strain, and to 0.01 at each strain of the series. DD-r²SCAN and r²SCAN each moved the atoms again, without strain. Each method has its own lattice and elastic constants, and its cutoff's middle is 510 eV in HSE06, 570 eV in DD-r²SCAN and 570 eV in r²SCAN. DD-r²SCAN is a dielectric-dependent global hybrid on r²SCAN, whose 20.5% of exact exchange is the inverse of r²SCAN's optical permittivity. Each relaxed cell was searched for lower electronic states, with an open shell's net spin held. A strained one starts from the unstrained structure and magnetic order, so another form may come lower under strain. Dipoles come from the stress less the perfect supercell's, averaged over the defect's own symmetry. Charged formation energies have Kumagai and Oba's correction, with r²SCAN's static permittivity and its slope in the strain. Their dipoles take the band edge's own slope, in place of the program's estimated offset.", "known_error": "Against measurements, and as a share of their mean size, HSE06 missed the volumes of 12 dopants in Si, Ge, GaAs and diamond by 20% on average, the pressure shifts of 16 levels in Si, Ge, GaAs and InP by 19%, and the traceless dipoles of 6 defects in Si and diamond by 26%, with every clear sign right. Most of those levels' shifts are largely the band's own. No other host was checked, and so no oxide or nitride.", "definitions": "Strain and stress are positive in tension. The conventional cell's a lies along x and its b in the plane of x and y, and tensors are listed as xx, yy, zz, yz, xz and xy. The elastic dipole is minus the formation energy's slope in the strain, with the atoms' chemical potentials fixed. The relaxation volume is that energy's slope in the pressure, where 1 Å³ is 6.24 meV/GPa. It's the crystal's change of volume at a fixed number of sites. An atom's listed neighbours are only its nearest, and may leave out bonds that are over about a tenth longer. A charged defect's values depend on where its electrons go, and have the Fermi level tied to the valence band's top unless they name the conduction band. Where a strain splits either edge, dipoles and slopes take its mean, while the series takes the highest valence state and the lowest conduction one. Under biaxial strain the crystal is a film on the named plane with a free face, and under uniaxial stress a bar along the named direction with free sides, both by linear elasticity. The values hold only for the printed form and its copies under the host's symmetry. Any form on an unlike site or along an unlike bond wasn't strained, though it can lie close in energy and have slopes of the other sign.", "notes": ["All the methods share a supercell and k-point that needn't have the host's symmetry. Where an unpaired electron has nearly equal orbitals to choose from, that can pick one or turn the dipole."], "host_crystal": {"space_group": "Pc", "a_b_c_Å": {"HSE06": [5.256, 5.046, 5.072], "DD-r²SCAN": [5.242, 5.034, 5.059], "r²SCAN": [5.265, 5.051, 5.078]}, "β_in_HSE06_degrees": 90.2, "volume_per_atom_Å3": {"HSE06": 11.21, "DD-r²SCAN": 11.13, "r²SCAN": 11.25}, "bulk_modulus_GPa": {"HSE06": 215, "DD-r²SCAN": 227, "r²SCAN": 214}, "elastic_constants_in_HSE06_GPa": {"C11": 370, "C12": 141, "C13": 105, "C22": 415, "C23": 132, "C25": 3, "C33": 406, "C35": 3, "C44": 95, "C46": -2, "C55": 88, "C66": 130}, "band_gap_eV": {"HSE06": 5.63, "DD-r²SCAN": 6.36, "r²SCAN": 4.47}, "gap_under_pressure_meV_per_GPa": {"HSE06": 10.9, "DD-r²SCAN": 13.5, "r²SCAN": 13.0}, "dipole_to_add_per_unit_charge_for_the_conduction_band_in_HSE06_eV": [-0.3, 3.6, 4.3, 0.0, 0.6, 0.0]}, "states": [{"charge": 1, "net_spin_μB": 1, "structure_in_HSE06": {"point_group_within_0.04_Å": "1", "in_words": "One Sc has 7 O at 2.05 to 2.32 Å and 1 H at 2.28 Å, and lies 0.22 Å from a site of Hf, which in the perfect crystal has 7 neighbours at a mean 2.15 Å. One H lies between the sites, with 1 O at 0.97 Å. The largest moments, in μB, are 0.76 on O.", "nearest_atoms_Å": ["Sc 0.21 0.28 -1.09", "H -0.20 -0.29 1.08", "O 0.56 -0.87 0.89", "O -1.22 1.05 0.29", "O 1.25 1.54 -2.32", "O 1.80 -0.93 -1.74", "O -0.78 -1.51 -1.74", "O 1.41 1.45 0.26", "O -1.43 1.10 -2.30"]}, "Bader_charges_and_volumes_in_HSE06": "Sc +2.16 e and 8.1 Å³; H +0.59 e and 1.5 Å³; the perfect host's Hf +2.78 e and 9.7 Å³; the perfect host's O -1.38 e and 11.9 Å³; the perfect host's Zr +2.74 e and 9.8 Å³", "elastic_dipole_eV": {"HSE06": [2.1, 1.6, 5.1, -1.0, 0.2, 4.9], "DD-r²SCAN": [2.6, 1.4, 5.0, -0.9, 0.2, 5.2], "r²SCAN": [0.9, 2.3, 5.0, -1.4, 0.3, 3.5]}, "relaxation_volume_Å3": {"HSE06": 2.2, "DD-r²SCAN": 2.2, "r²SCAN": 2.0}, "relaxation_volume_with_the_Fermi_level_at_the_conduction_band_Å3": {"HSE06": 4.0, "DD-r²SCAN": 4.3, "r²SCAN": 4.1}, "slopes_of_the_formation_energy": {"meV_per_%_of_biaxial_strain": {"(0 0 1)": {"HSE06": -6, "DD-r²SCAN": -9, "r²SCAN": -2}}, "meV_per_%_of_strain_under_uniaxial_stress": {"[1 0 0]": {"HSE06": -8, "DD-r²SCAN": -13, "r²SCAN": 7}}}}, {"charge": 0, "net_spin_μB": 0, "structure_in_HSE06": {"point_group_within_0.1_Å": "1", "in_words": "One Sc has 7 O at 2.09 to 2.27 Å and 1 H at 2.37 Å, and lies 0.17 Å from a site of Hf, which in the perfect crystal has 7 neighbours at a mean 2.15 Å. One H lies between the sites, with 1 O at 0.97 Å.", "nearest_atoms_Å": ["Sc 0.05 -1.17 0.17", "H -0.05 1.17 -0.18", "O -0.81 0.69 -0.54", "O -1.40 -2.04 1.39", "O 1.10 -2.44 -1.16", "O 1.25 -2.42 1.40", "O 0.52 -0.02 1.96", "O 1.73 0.00 -0.61", "O -1.58 -2.02 -1.17"]}, "Bader_charges_and_volumes_in_HSE06": "Sc +2.18 e and 8.2 Å³; H +0.57 e and 1.6 Å³", "elastic_dipole_eV": {"HSE06": [1.5, 1.8, 3.3, -1.8, -0.1, -1.7], "DD-r²SCAN": [1.6, 1.8, 3.2, -1.9, -0.1, -1.8], "r²SCAN": [1.5, 1.8, 3.3, -1.8, -0.1, -1.7]}, "relaxation_volume_Å3": {"HSE06": 1.6, "DD-r²SCAN": 1.6, "r²SCAN": 1.6}, "slopes_of_the_formation_energy": {"meV_per_%_of_biaxial_strain": {"(0 0 1)": {"HSE06": -14, "DD-r²SCAN": -14, "r²SCAN": -13}}, "meV_per_%_of_strain_under_uniaxial_stress": {"[1 0 0]": {"HSE06": -5, "DD-r²SCAN": -5, "r²SCAN": -4}}}}, {"charge": -2, "net_spin_μB": 0, "structure_in_HSE06": {"point_group_within_0.1_Å": "1", "in_words": "One Sc has 6 O at 2.12 to 2.25 Å and 1 O at 2.42 Å, and lies on a site of Hf, which in the perfect crystal has 7 neighbours at a mean 2.15 Å. One H lies between the sites, with 1 Zr at 1.96 Å, 1 Hf at 2.00 Å and 4 O at 2.14 to 2.32 Å. One O has 1 Zr at 2.09 Å, 1 Sc at 2.13 Å, 1 H at 2.14 Å, 1 Hf at 2.22 Å, 1 Zr at 2.40 Å and 2 O at 2.48 to 2.49 Å, and lies 0.62 Å from a site of O, which in the perfect crystal has 3 neighbours at a mean 2.11 Å.", "nearest_atoms_Å": ["Sc 0.56 -1.27 0.22", "O -0.61 0.05 -0.97", "H 0.04 1.21 0.70", "Zr 0.21 1.41 2.65", "Hf -1.91 1.35 0.27", "Zr 0.21 1.35 -2.39", "O 2.25 -0.24 -0.55", "O -0.86 -2.29 1.46", "O 1.09 -0.34 2.10", "O -0.93 2.97 1.52", "O 1.62 -2.67 -1.08", "O 1.80 -2.68 1.46", "O -1.61 0.42 2.10", "O 1.85 2.45 1.46", "Zr -2.27 -1.17 -2.19", "O -1.08 -2.45 -1.10", "O -3.01 -0.26 -0.42", "O -1.53 0.39 -3.26"]}, "Bader_charges_and_volumes_in_HSE06": "Sc +2.19 e and 8.4 Å³; H -0.53 e and 5.6 Å³; O -1.38 e and 11.7 Å³", "elastic_dipole_eV": {"HSE06": [-1.8, 9.3, 10.0, -2.2, -2.5, -0.3], "DD-r²SCAN": [-1.6, 9.9, 10.8, -2.5, -2.9, -0.2], "r²SCAN": [-1.6, 9.3, 10.5, -2.4, -2.7, -0.2]}, "relaxation_volume_Å3": {"HSE06": 4.0, "DD-r²SCAN": 4.4, "r²SCAN": 4.4}, "relaxation_volume_with_the_Fermi_level_at_the_conduction_band_Å3": {"HSE06": 0.5, "DD-r²SCAN": 0.0, "r²SCAN": 0.2}, "slopes_of_the_formation_energy": {"meV_per_%_of_biaxial_strain": {"(0 0 1)": {"HSE06": -17, "DD-r²SCAN": -18, "r²SCAN": -14}}, "meV_per_%_of_strain_under_uniaxial_stress": {"[1 0 0]": {"HSE06": 62, "DD-r²SCAN": 65, "r²SCAN": 63}}}}], "levels": [{"transition": "(+1/0)", "notes": ["In r²SCAN it lies outside the gap."], "above_the_valence_band_eV": {"HSE06": 0.55, "DD-r²SCAN": 0.94, "r²SCAN": -0.09}, "growth_of_its_distance_from_the_valence_band_meV_per_GPa": {"HSE06": -4, "DD-r²SCAN": -4, "r²SCAN": -2}, "growth_of_its_distance_from_the_conduction_band_meV_per_GPa": {"HSE06": 15, "DD-r²SCAN": 17, "r²SCAN": 15}}, {"transition": "(0/-2)", "above_the_valence_band_eV": {"HSE06": 4.23, "DD-r²SCAN": 4.6, "r²SCAN": 3.4}, "growth_of_its_distance_from_the_valence_band_meV_per_GPa": {"HSE06": 7, "DD-r²SCAN": 9, "r²SCAN": 8}, "growth_of_its_distance_from_the_conduction_band_meV_per_GPa": {"HSE06": 3, "DD-r²SCAN": 5, "r²SCAN": 5}}], "agreement_of_the_methods": "Each of the defect's volumes and slopes has 3 methods. Of the 12 that aren't close to zero, they differ on the sign of 1 (the uniaxial slope for the charge +1 on [1 0 0]), and their range is a median 11% of the largest size. They agree on the order of the charges' volumes.", "series_in_HSE06": {"hydrostatic_pressure": {"volume_change_%": [-1.5, 0.0, 1.5], "pressure_GPa": [3.38, 0.0, -3.06], "band_gap_eV": [5.668, 5.627, 5.598], "charge_+1": {"change_in_formation_energy_meV": [42, 0, -48], "the_same_at_the_conduction_band_meV": [83, 0, -76], "mean_distance_from_Sc_to_its_6_nearest_O_Å": [2.116, 2.128, 2.141], "mean_distance_from_H_to_its_1_nearest_O_Å": [0.971, 0.971, 0.972]}, "charge_0": {"change_in_formation_energy_meV": [31, 0, -35], "mean_distance_from_Sc_to_its_7_nearest_O_Å": [2.15, 2.163, 2.176], "mean_distance_from_H_to_its_1_nearest_O_Å": [0.966, 0.966, 0.966]}, "charge_-2": {"change_in_formation_energy_meV": [86, 0, -77], "mean_distance_from_Sc_to_its_6_nearest_O_Å": [2.158, 2.165, 2.17], "mean_distance_from_H_to_its_1_nearest_Zr_Å": [1.951, 1.958, 1.966]}, "(+1/0)_above_the_valence_band_eV": [0.536, 0.547, 0.56], "(0/-2)_above_the_valence_band_eV": [4.256, 4.229, 4.208]}, "biaxial_strain_on_(0 0 1)": {"strain_%": [-2.0, -1.0, 0.0, 1.0, 2.0], "stress_GPa": [-10.21, -4.89, 0.0, 4.36, 8.01], "volume_change_per_unit_strain": 1.42, "band_gap_eV": [5.648, 5.638, 5.627, 5.625, 5.643], "rise_of_the_valence_top_beyond_its_mean_slope_meV": [0, -1, 0, -4, -19], "charge_+1": {"change_in_formation_energy_meV": [1, 2, 0, -10, -31], "the_same_at_the_conduction_band_meV": [23, 14, 0, -12, -14], "mean_distance_from_Sc_to_its_6_nearest_O_Å": [2.101, 2.115, 2.128, 2.143, 2.158], "mean_distance_from_H_to_its_1_nearest_O_Å": [0.973, 0.972, 0.971, 0.97, 0.97]}, "charge_0": {"change_in_formation_energy_meV": [16, 11, 0, -16, -37], "mean_distance_from_Sc_to_its_7_nearest_O_Å": [2.139, 2.151, 2.163, 2.175, 2.189], "mean_distance_from_H_to_its_1_nearest_O_Å": [0.966, 0.966, 0.966, 0.966, 0.966]}, "charge_-2": {"change_in_formation_energy_meV": [-13, 8, 0, -21, -44], "mean_distance_from_Sc_to_its_6_nearest_O_Å": [2.161, 2.162, 2.165, 2.166, 2.166], "mean_distance_from_H_to_its_1_nearest_Zr_Å": [1.988, 1.972, 1.958, 1.948, 1.94]}, "(+1/0)_above_the_valence_band_eV": [0.561, 0.555, 0.547, 0.54, 0.54], "(0/-2)_above_the_valence_band_eV": [4.215, 4.228, 4.229, 4.226, 4.226]}, "uniaxial_stress_along_[1 0 0]": {"strain_%": [-1.0, 0.0, 1.0], "stress_GPa": [-3.24, 0.0, 2.98], "volume_change_per_unit_strain": 0.55, "band_gap_eV": [5.607, 5.627, 5.648], "charge_+1": {"change_in_formation_energy_meV": [6, 0, -9], "the_same_at_the_conduction_band_meV": [-13, 0, 12], "mean_distance_from_Sc_to_its_6_nearest_O_Å": [2.123, 2.128, 2.134], "mean_distance_from_H_to_its_1_nearest_O_Å": [0.97, 0.971, 0.972]}, "charge_0": {"change_in_formation_energy_meV": [5, 0, -4], "mean_distance_from_Sc_to_its_7_nearest_O_Å": [2.158, 2.163, 2.168], "mean_distance_from_H_to_its_1_nearest_O_Å": [0.966, 0.966, 0.966]}, "charge_-2": {"change_in_formation_energy_meV": [-65, 0, 56], "mean_distance_from_Sc_to_its_6_nearest_O_Å": [2.165, 2.165, 2.163], "mean_distance_from_H_to_its_1_nearest_Zr_Å": [1.96, 1.958, 1.956]}, "(+1/0)_above_the_valence_band_eV": [0.545, 0.547, 0.551], "(0/-2)_above_the_valence_band_eV": [4.194, 4.229, 4.259]}}, "run_times": ["HSE06 relaxation and search for lower states of the perfect supercell, in the DFT code (144 atoms): 38 s on one H100.", "HSE06 relaxation and search for lower states, in the DFT code, 3 runs (145 atoms): 43 to 47 s each on one H100.", "HSE06 relaxations and searches for lower states under strain of the perfect supercell, in the DFT code, 2 runs (144 atoms): 71 to 140 s each on one H200.", "HSE06 relaxations and searches for lower states under strain of the perfect supercell, in the DFT code (144 atoms): 72 s on one H100.", "HSE06 relaxations and searches for lower states under strain, in the DFT code, 3 runs (145 atoms): 263 to 289 s each on one H100.", "DD-r²SCAN relaxation and search for lower states of the perfect supercell, in the DFT code (144 atoms): 51 s on one H100.", "DD-r²SCAN relaxation and search for lower states, in the DFT code, 3 runs (145 atoms): 53 to 68 s each on one H100.", "r²SCAN relaxation and search for lower states of the perfect supercell, in the DFT code (144 atoms): 185 s on 8 vCPUs (AMD EPYC).", "r²SCAN relaxation and search for lower states, in the DFT code, 3 runs (145 atoms): 351 to 419 s each on 8 vCPUs (AMD EPYC 9755)."]}